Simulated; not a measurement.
{"formula": "Sr5In2P6", "space_group": "Pbam", "property": "orbital make-up of the electronic states", "method": {"name": "r²SCAN+rVV10, with Löwdin's projections of the states", "program": "our DFT code", "known_error": "In our tests on 61 crystals, our DFT code and VASP agreed within 0.05 eV on a centre and 1 point on a share nine times in ten, but another choice of orbitals often changes a share by 10 to 60% of itself, and typically moves a centre by 0.1 eV, or by 0.3 for an early metal's d and 0.7 for a metal's p."}, "notes": ["Our DFT code projects the states on free atoms' orbitals, made orthogonal by Löwdin's method, and our own script averages over energy, so counts and shares are approximate.", "A shell's centre is the mean energy of the middle 80% of its filled states, over all its element's atoms, and its marks are the means around their 10% and 90% points. Its count includes its share of the bonds, so a formally empty shell has one too.", "Energies are from the valence-band top, and states are counted down to −17 eV. A shell may have gaps between its marks, so its centre is a mean and needn't be a level. Weight in a distant band can pull a mark far out, and the centre too.", "The shares of the highest filled and the lowest empty state are means over any states that are degenerate with them. Those within 0.3 eV can differ, since a flatter band nearby can outweigh that state.", "The rest of the states lies in shells that aren't named, such as most elements' outer s, or in no orbital, as between the atoms. Most metals' empty p shells aren't projected on, so their neighbours' counts and shares take in part of that weight.", "The empty d shell of Sr is projected on for the shares, and not for the counts.", "The d shell of Sr is wide enough to take in part of the neighbours' states, so its weight in the filled states can be too high.", "These states are calculated without spin–orbit coupling, which would split In 5p."], "caution": "The crystal's structure or ground state is in some doubt; see the notes after the results.", "structure": {"cell": {"a": 11.792, "b": 13.554, "c": 4.27}, "sites": [["Sr", "2a", 0, 0, 0], ["Sr", "4g", 0.0846, 0.2558, 0], ["Sr", "4g", 0.1776, 0.5131, 0], ["In", "4h", 0.1727, 0.7152, 0.5], ["P", "4g", 0.1617, 0.8202, 0], ["P", "4h", 0.0157, 0.4174, 0.5], ["P", "4h", 0.1546, 0.1015, 0.5]], "relaxed_in": "r²SCAN+rVV10", "starting_structure": "a guess, made by putting other elements into another crystal's structure, and relaxing or resizing it with learned potentials"}, "values": {"filled_shells": {"In 5s": {"electrons_per_atom": 1.1, "centre_eV": -6.59, "lower_mark_eV": -10.5, "upper_mark_eV": -4.2}, "In 5p": {"electrons_per_atom": 1.9, "centre_eV": null, "lower_mark_eV": null, "upper_mark_eV": -1.8}, "P 3p": {"electrons_per_atom": 4.4, "centre_eV": -2.15, "lower_mark_eV": -4.4, "upper_mark_eV": -0.9}}, "shares_within_0.3_eV_of_the_valence_band_top_percent": {"P 3p": 82, "Sr 4d": 15, "the rest": 3}, "shares_within_0.3_eV_of_the_conduction_band_bottom_percent": {"Sr 4d": 38, "P 3p": 26, "In 5s": 12, "In 5p": 8, "the rest": 17}, "shares_of_the_highest_filled_state_percent": {"P 3p": 87, "Sr 4d": 10, "the rest": 2}, "shares_of_the_lowest_empty_state_percent": {"Sr 4d": 40, "P 3p": 21, "In 5s": 13, "In 5p": 8, "the rest": 19}}, "ground_state": {"method": "r²SCAN+rVV10", "program": "our DFT code", "energy_above_hull_meV_per_atom": 0, "magnetic_order": "none"}, "notes_on_the_results": {"notes": ["Part of In 5p lies far down, among the s bands, which pull its lower mark down to −9.9 eV, and can pull its centre too, which comes out at −4.48 eV, so neither is given as a value.", "The remaining notes are on the crystal's structure and ground state.", "At its size, the gap in r²SCAN+rVV10 is typically 20 to 40% too narrow, by our tests, and can be under half the real one."]}, "run_times": {"this_property": ["Our DFT code, r²SCAN+rVV10 single point with density of states, 2 runs (26 atoms, 63 k-points, 260-point k-mesh for the density of states): 61 to 87 s each on 16 vCPUs (AMD EPYC).", "Of these, the runs added for the analysis of the shells (methods run: r²SCAN+rVV10) used 16 vCPU-minutes.", "Of these, the runs added for the analysis of the band edges (methods run: r²SCAN+rVV10) used 23 vCPU-minutes.", "A calculation may also rest on runs that weren't added for it."]}}